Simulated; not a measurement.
{"title": "Electromigration barriers: the Si antisite with a vacancy in HfSi", "crystal": {"formula": "HfSi", "structure": "FeB type", "space group": "Pnma (62)", "r²SCAN conventional cell's edges in Å, and its angles": [6.868, 3.771, 5.226, 90.0, 90.0, 90.0]}, "method": "Plane-wave PAW DFT in our DFT code, in a periodic cell of 96 sites, at the perfect crystal's lattice at 0 K, with no spin–orbit coupling or zero-point energy. The learned potential PET-MAD proposed the starting structures, and gives none of the values. Structures and vibrations are r²SCAN's, without spin, with 0.25 eV of Gaussian smearing and k-points about 0.25 Å⁻¹ apart. Energies are single points on an interpolated mesh that is three times as fine, extrapolated from 0.15 eV of smearing to none, each with a search for lower electronic and magnetic states at 0.41 Å⁻¹. PBEsol and RPBE take those structures, scaled to their own volumes of the crystal. The smooth cutoff's middle is 360 eV in r²SCAN and 360 eV in the others. Each energy is corrected to zero pressure, by r²SCAN's stress and bulk modulus. The vibrations of form 2, form 3, form 4, form 5, form 6, form 7, form 9, the saddle of hop 19, the saddle of hop 20 and the saddle of hop 21 were run separately, in 120 minutes on an H100, and aren't among its listed runs.", "lab_check": "This method missed its lab check. The main method differed from the measured values of 12 energies of vacancies' formation and migration by 12% on average; 5 elements' activation energies of self-diffusion by 3% on average; 5 elements' diffusion coefficients at high temperatures by a factor of 6.9 on average (all too low); 7 tracers' activation energies in compounds by 27% on average (5 too high); and 4 tracers' diffusion coefficients in compounds by a factor of 110 on average (all too low). Those are in Al, Co, Cu, Mo, MoSi2, Ni2Si, Ni3Al, NiAl, TiAl and W, and we found no firm value for Ru, Rh or Ir. Only the compounds' tracers were outside our limits. Compounds were taken as exactly stoichiometric, though a slight excess of one element can move their energies by more than these misses.", "our_tests": "In r²SCAN, in five or six crystals of high symmetry, cells of over twice the size moved 24 single defects' formation energies by 2% on average (0.13 eV at most), and 10 vacancies' barriers by 2% (0.08 eV). One of those cells' 9 searches for an interstitial missed its lowest form, by 0.2 eV. Denser k-points moved such energies by under 1% on average, and prefactors by up to threefold. A second search, on another potential, repeated 20 of 20 defects' barriers, and VASP's single points differed on 13 by under 1% on average (0.04 eV at most). A search can still miss a lower form or route. ", "about": "As this defect travels it carries 2 Hf atoms the other way and 1 Si atom with it. A migration barrier is the highest saddle of the lowest route found on which the defect advances without end, over the lowest form that has the same atoms, which needn't lie on that route. How much it carries depends on its number too, so the activation energy adds its formation energy, with atoms taken from or given to the bulk. That is an effective energy at 300 °C, with the chemical potentials that the bulk's single defects set at the exact composition. Rates are from classical harmonic transition-state theory, with the forms in equilibrium with each other, and are poor for barriers under about 0.15 eV. All methods use r²SCAN's vibrations of all the free atoms, in which any mode under 1.0 THz counts as that, but for a saddle's unstable one. Diffusion is that of a walk on the listed hops. A hop with no prefactor of its own takes that of r²SCAN's limiting one, and a form with no vibrations of its own takes the entropy of r²SCAN's lowest. The walk's count of parallel paths can be threefold off. The temperatures stand for a working chip, an accelerated test and the hottest step in making its wiring, at zero pressure. The current's force isn't calculated here. Lengths are in Å, volumes in Å³, charges in e and moments in μB. Bader charges are rough, and are left out where the program found their basins unstable.", "search": {"about": "The potential tried hops of near atoms of either element into an empty site, and of two in a chain where one alone fell back. The defect had to stay within about 5 Å across, with at most three further misplaced atoms or empty sites. It sought no saddle over 7 eV. r²SCAN screened the likely hops by single points, and refined the lowest routes by climbing-image elastic bands.", "on the potential": {"forms": 99, "elastic bands": 807}, "in r²SCAN": {"single points": 47, "relaxations": 31, "elastic bands": 38}}, "effective formation energy of its lowest form, eV": {"r²SCAN": 5.48, "PBEsol": 5.27, "RPBE": 4.81, "spread": "0.67 eV, or 13% of their mean size"}, "binding energy of form 1 against its parts far apart (Hf vacancy and Si on Hf's site), in eV, positive if bound": {"r²SCAN": 0.24, "PBEsol": 0.04, "RPBE": 0.04}, "supercell": [[6.8676, 0.0, 10.4524], [6.8676, 0.0, -10.4524], [6.8676, 11.3133, 0.0]], "perfect crystal, in r²SCAN": {"Si": {"mean Bader charge": -1.38, "mean Bader volume": 19.35}, "Hf": {"mean Bader charge": 1.38, "mean Bader volume": 14.5}}, "forms, with energies over each method's lowest": [{"form": 1, "energy, eV": {"r²SCAN": 0.0, "PBEsol": 0.06, "RPBE": 0.04}, "in r²SCAN": {"parts": [{"part": "Hf vacancy", "neighbours": {"Si": "1 at 2.31, 2 at 2.59, 1 at 2.61, 1 at 2.69, 1 at 2.71, 1 at 2.81, 1 at 2.84", "Hf": "1 at 3.38"}, "neighbours in the perfect cell": {"Si": "5 at 2.70, 1 at 2.83, 1 at 2.88", "Hf": "2 at 3.33"}, "neighbours' mean Bader charges": {"Si": -0.96, "Hf": 1.41}}, {"part": "Si on Hf's site", "neighbours": {"Si": "1 at 2.26, 1 at 2.40, 1 at 2.47", "Hf": "1 at 2.67, 1 at 2.78"}, "Bader charge": -0.39, "Bader volume": 19.5}], "the parts' distances from each other, from an antisite's lattice site": [3.33], "other atoms far off any site, with that distance": [["Si", 1.3]], "structure": {"elements, in order": "Si49Hf46", "positions": [[3.6843, 0.9316, 4.505], [3.0857, 2.8696, 0.7045], [6.5525, 2.7704, 1.882], [7.2591, 1.0049, -7.1334], [10.5972, 0.9433, -0.7225], [9.985, 2.8279, -4.5206], [6.5788, 2.8256, 7.1247], [7.1633, 0.9463, -1.873], [10.6095, 0.9418, 4.4897], [9.9932, 2.8296, 0.733], [13.4812, 2.8337, 1.8841], [7.1577, 0.9053, 3.3596], [3.7407, 0.9301, -0.7236], [10.0114, 2.8258, 5.9379], [6.5759, 2.8183, -3.353], [7.1641, 0.943, 8.5706], [10.5932, 4.7118, -0.7251], [10.0228, 6.5863, -4.5096], [13.4356, 6.6017, -3.3397], [7.1509, 4.7004, -1.886], [10.5966, 4.7104, 4.4878], [9.9986, 6.5994, 0.7259], [13.4432, 6.591, 1.9132], [7.1568, 4.7128, 3.3232], [3.7226, 4.7285, -0.7398], [10.012, 6.5963, 5.949], [6.5777, 6.5903, -3.3447], [14.0305, 4.7164, -1.8882], [10.6033, 8.4786, 4.4951], [10.0816, 10.4438, 0.7841], [13.3453, 10.4312, 1.9116], [14.0224, 8.4811, -7.1032], [10.5135, 4.6666, -5.9926], [16.855, 6.6196, 0.725], [6.5916, 6.6189, 1.8848], [14.123, 4.6564, 3.315], [17.4644, 8.49, -0.723], [16.8795, 10.3548, -4.4672], [13.4401, 10.3677, 7.1157], [14.0227, 8.4873, -1.8823], [10.6074, 8.4849, -5.9473], [16.883, 10.3712, 0.738], [13.4473, 10.3847, -8.533], [14.0209, 8.5036, 3.317], [10.575, 8.5, -0.7101], [10.0112, 10.3657, -4.5033], [13.4456, 10.373, -3.3403], [7.1636, 8.4769, -1.8872], [4.2547, 2.0726, 2.4709], [5.6917, 2.8439, 4.5863], [1.1796, 0.9264, 0.6367], [11.5053, 0.9526, -3.2745], [9.1032, 2.8281, -1.958], [12.53, 2.8289, -0.6484], [8.0884, 0.9319, -4.5672], [11.5052, 0.9528, 1.9569], [9.0832, 2.8177, 3.2693], [5.6568, 2.832, -5.8843], [8.0933, 0.9202, 0.6516], [4.6367, 0.9384, -3.2765], [9.1096, 2.8148, 8.4772], [5.6446, 2.8228, -0.6583], [8.0808, 0.9396, 5.8843], [11.5095, 4.704, -3.2714], [9.0987, 6.59, -1.9613], [12.525, 6.6039, -0.6485], [8.0724, 4.7164, -4.5689], [11.5001, 4.7091, 1.9541], [9.0922, 6.599, 3.2688], [12.5335, 6.5963, 4.5597], [8.0605, 4.7171, 0.6562], [11.5083, 4.7087, 7.1733], [15.9605, 6.6082, -1.9612], [5.6579, 6.5996, -0.6545], [8.0718, 4.7139, 5.8786], [11.505, 8.4787, 1.9554], [9.0826, 10.3532, 3.2902], [12.5228, 10.3533, 4.6], [8.0796, 8.5059, 0.6514], [4.6539, 4.7714, 1.9324], [9.0916, 6.6122, -7.1805], [12.5256, 6.579, -5.8769], [14.922, 4.7402, 0.6332], [11.5111, 8.4726, 7.1872], [15.9584, 10.3672, -1.9389], [19.4089, 10.3753, -0.6488], [14.9445, 8.4838, -4.5723], [11.5118, 8.4847, -8.4948], [15.9844, 10.3637, 3.2719], [12.5394, 10.3748, -5.8853], [14.9339, 8.4981, 0.6667], [11.5039, 8.485, -3.2624], [9.0908, 10.3709, -1.9634], [12.5286, 10.3606, -0.6628], [14.9392, 8.4781, 5.8753]]}}}, {"form": 2, "energy, eV": {"r²SCAN": 0.08, "PBEsol": 0.0, "RPBE": 0.01}, "in r²SCAN": {"parts": ["Hf vacancy", "Si on Hf's site"], "the parts' distances from each other, from an antisite's lattice site": [3.67], "other atoms far off any site, with that distance": [["Si", 0.66]], "its vibrations' entropy over form 1's, with thermal expansion, in k": 0.9, "its share of these defects at 300 °C": 0.08}}, {"form": 3, "energy, eV": {"r²SCAN": 0.12, "PBEsol": 0.03, "RPBE": 0.02}, "in r²SCAN": {"parts": ["Hf vacancy", "Si on Hf's site"], "the parts' distances from each other, from an antisite's lattice site": [5.23], "other atoms far off any site, with that distance": [["Si", 0.71]], "its vibrations' entropy over form 1's, with thermal expansion, in k": 1.1, "its share of these defects at 300 °C": 0.04}}, {"form": 4, "energy, eV": {"r²SCAN": 0.13, "PBEsol": 0.0, "RPBE": 0.0}, "in r²SCAN": {"parts": ["Hf vacancy", "Si on Hf's site"], "the parts' distances from each other, from an antisite's lattice site": [3.33], "its vibrations' entropy over form 1's, with thermal expansion, in k": 2.6, "its share of these defects at 300 °C": 0.31}}, {"form": 5, "energy, eV": {"r²SCAN": 0.16, "PBEsol": 0.01, "RPBE": 0.03}, "in r²SCAN": {"parts": ["Hf vacancy", "Si on Hf's site"], "the parts' distances from each other, from an antisite's lattice site": [5.02], "its vibrations' entropy over form 1's, with thermal expansion, in k": 1.5, "its share of these defects at 300 °C": 0.07}}, {"form": 6, "energy, eV": {"r²SCAN": 0.16, "PBEsol": 0.17, "RPBE": 0.18}, "in r²SCAN": {"parts": ["Hf vacancy", "Si on Hf's site"], "the parts' distances from each other, from an antisite's lattice site": [3.38], "other atoms far off any site, with that distance": [["Si", 1.22]], "its vibrations' entropy over form 1's, with thermal expansion, in k": 0.4, "its share of these defects at 300 °C": 0.02}}, {"form": 7, "energy, eV": {"r²SCAN": 0.18, "PBEsol": 0.04, "RPBE": 0.05}, "in r²SCAN": {"parts": ["Hf vacancy", "Si on Hf's site"], "the parts' distances from each other, from an antisite's lattice site": [4.97], "its vibrations' entropy over form 1's, with thermal expansion, in k": 1.7, "its share of these defects at 300 °C": 0.05}}, {"form": 8, "energy, eV": {"r²SCAN": 0.19, "PBEsol": 0.06, "RPBE": 0.07}, "in r²SCAN": {"parts": ["Hf vacancy", "Si on Hf's site"], "the parts' distances from each other, from an antisite's lattice site": [5.22], "other atoms far off any site, with that distance": [["Si", 0.65]]}}, {"form": 9, "energy, eV": {"r²SCAN": 0.19, "PBEsol": 0.03, "RPBE": 0.06}, "in r²SCAN": {"parts": ["Hf vacancy", "Si on Hf's site"], "the parts' distances from each other, from an antisite's lattice site": [3.38], "its vibrations' entropy over form 1's, with thermal expansion, in k": 2.3, "its share of these defects at 300 °C": 0.07}}, {"form": 10, "energy, eV": {"r²SCAN": 0.19, "PBEsol": 0.12, "RPBE": 0.13}, "in r²SCAN": {"parts": ["Hf vacancy", "Si on Hf's site"], "the parts' distances from each other, from an antisite's lattice site": [4.97], "other atoms far off any site, with that distance": [["Si", 0.81]]}}, {"form": 11, "energy, eV": {"r²SCAN": 0.21, "PBEsol": 0.16, "RPBE": 0.19}, "in r²SCAN": {"parts": ["Hf vacancy", "Si on Hf's site"], "the parts' distances from each other, from an antisite's lattice site": [3.67], "other atoms far off any site, with that distance": [["Si", 0.82]]}}, {"form": 12, "energy, eV": {"r²SCAN": 0.21, "PBEsol": 0.11, "RPBE": 0.11}, "in r²SCAN": {"parts": ["Hf vacancy", "Si on Hf's site"], "the parts' distances from each other, from an antisite's lattice site": [3.38], "other atoms far off any site, with that distance": [["Si", 0.65]]}}, {"form": 13, "energy, eV": {"r²SCAN": 0.22, "PBEsol": 0.09, "RPBE": 0.1}, "in r²SCAN": {"parts": ["Hf vacancy", "Si on Hf's site"], "the parts' distances from each other, from an antisite's lattice site": [5.22], "other atoms far off any site, with that distance": [["Si", 0.63]]}}, {"form": 14, "energy, eV": {"r²SCAN": 0.26, "PBEsol": 0.13, "RPBE": 0.12}, "in r²SCAN": {"parts": ["Hf vacancy", "Si on Hf's site"], "the parts' distances from each other, from an antisite's lattice site": [5.26]}}, {"form": 15, "energy, eV": {"r²SCAN": 0.26, "PBEsol": 0.16, "RPBE": 0.19}, "in r²SCAN": {"parts": ["Hf vacancy", "Si on Hf's site"], "the parts' distances from each other, from an antisite's lattice site": [5.26], "other atoms far off any site, with that distance": [["Si", 0.95]]}}, {"form": 16, "energy, eV": {"r²SCAN": 0.27, "PBEsol": 0.18, "RPBE": 0.21}, "in r²SCAN": {"parts": ["Hf vacancy", "Si on Hf's site"], "the parts' distances from each other, from an antisite's lattice site": [5.26], "other atoms far off any site, with that distance": [["Si", 0.94]]}}, {"form": 17, "energy, eV": {"r²SCAN": 0.27, "PBEsol": 0.14, "RPBE": 0.13}, "in r²SCAN": {"parts": ["Hf vacancy", "Si on Hf's site"], "the parts' distances from each other, from an antisite's lattice site": [5.26]}}, {"form": 18, "energy, eV": {"r²SCAN": 0.48, "PBEsol": 0.36, "RPBE": 0.35}, "in r²SCAN": {"parts": ["Hf vacancy", "Si on Hf's site"], "the parts' distances from each other, from an antisite's lattice site": [4.97], "other atoms far off any site, with that distance": [["Si", 0.78]]}}, {"form": 19, "energy, eV": {"r²SCAN": 0.51, "PBEsol": 0.39, "RPBE": 0.38}, "in r²SCAN": {"parts": ["Hf vacancy", "Si on Hf's site"], "the parts' distances from each other, from an antisite's lattice site": [3.38], "other atoms far off any site, with that distance": [["Si", 0.62]]}}, {"form": 20, "energy, eV": {"r²SCAN": 0.56, "PBEsol": 0.44, "RPBE": 0.37}, "in r²SCAN": {"parts": ["Hf vacancy", "Si on Hf's site"], "the parts' distances from each other, from an antisite's lattice site": [5.23], "other atoms far off any site, with that distance": [["Si", 1.34], ["Si", 0.98]]}}, {"form": 21, "energy, eV": {"r²SCAN": 0.67, "PBEsol": 0.56, "RPBE": 0.52}, "in r²SCAN": {"parts": ["Hf vacancy", "Si on Hf's site"], "the parts' distances from each other, from an antisite's lattice site": [5.23], "other atoms far off any site, with that distance": [["Si", 0.72]]}}, {"form": 22, "energy, eV": {"r²SCAN": 0.82, "PBEsol": 0.67, "RPBE": 0.64}, "in r²SCAN": {"parts": ["Hf vacancy", "Si on Hf's site"], "the parts' distances from each other, from an antisite's lattice site": [3.38], "other atoms far off any site, with that distance": [["Si", 1.31], ["Si", 0.97]]}}], "hops, with energies likewise": [{"hop": 1, "from form": 1, "to form": 1, "moves": ["Si goes 1.71 Å"], "saddle, eV": {"r²SCAN": 0.15, "PBEsol": 0.08, "RPBE": 0.07}}, {"hop": 2, "from form": 10, "to form": 7, "moves": ["Si goes 0.78 Å"], "saddle, eV": {"r²SCAN": 0.2, "PBEsol": 0.08, "RPBE": 0.1}}, {"hop": 3, "from form": 16, "to form": 14, "moves": ["Si goes 0.94 Å, from off the sites to Hf's site"], "saddle, eV": {"r²SCAN": 0.29, "PBEsol": 0.17, "RPBE": 0.17}}, {"hop": 4, "from form": 17, "to form": 15, "moves": ["Si goes 1.04 Å, from Hf's site to off the sites"], "saddle, eV": {"r²SCAN": 0.33, "PBEsol": 0.17, "RPBE": 0.19}}, {"hop": 5, "from form": 11, "to form": 11, "moves": ["Si goes 1.63 Å along about ⟨010⟩"], "saddle, eV": {"r²SCAN": 0.32, "PBEsol": 0.17, "RPBE": 0.2}}, {"hop": 6, "from form": 16, "to form": 15, "moves": ["Si goes 1.61 Å, from Si's site to off the sites", "Si goes 1.6 Å, from off the sites to Si's site"], "saddle, eV": {"r²SCAN": 0.34, "PBEsol": 0.21, "RPBE": 0.27}, "note": "To within 0.15 Å, its saddle is also that of hop 7, and they share its rate in the diffusion."}, {"hop": 7, "from form": 14, "to form": 15, "moves": ["Si goes 2.35 Å, from Hf's site to Si's site", "Si goes 1.89 Å, from Si's site to off the sites"], "saddle, eV": {"r²SCAN": 0.34, "PBEsol": 0.21, "RPBE": 0.27}, "note": "To within 0.15 Å, its saddle is also that of hop 6, and they share its rate in the diffusion."}, {"hop": 8, "from form": 9, "to form": 6, "moves": ["Si goes 2.88 Å along about ⟨11-2⟩, from Hf's site to off the sites"], "saddle, eV": {"r²SCAN": 0.44, "PBEsol": 0.31, "RPBE": 0.29}}, {"hop": 9, "from form": 7, "to form": 18, "moves": ["Si goes 1.37 Å along about ⟨10-2⟩"], "saddle, eV": {"r²SCAN": 0.52, "PBEsol": 0.35, "RPBE": 0.35}}, {"hop": 10, "from form": 19, "to form": 6, "moves": ["Si goes 1.48 Å, from Hf's site to off the sites"], "saddle, eV": {"r²SCAN": 0.52, "PBEsol": 0.36, "RPBE": 0.36}}, {"hop": 11, "from form": 21, "to form": 20, "moves": ["Si goes 1.32 Å, from Si's site to off the sites"], "saddle, eV": {"r²SCAN": 0.86, "PBEsol": 0.66, "RPBE": 0.63}}, {"hop": 12, "from form": 19, "to form": 22, "moves": ["Si goes 1.27 Å, from Si's site to off the sites"], "saddle, eV": {"r²SCAN": 0.89, "PBEsol": 0.68, "RPBE": 0.68}}, {"hop": 13, "from form": 1, "to form": 4, "moves": ["Si goes 2.17 Å, from Si's site to Hf's site", "Si goes 2.22 Å along about ⟨1-12⟩, from off the sites to Si's site"], "saddle, eV": {"r²SCAN": 1.36, "PBEsol": 1.08, "RPBE": 1.15}}, {"hop": 14, "from form": 7, "to form": 7, "moves": ["Si goes 3.24 Å, from Hf's site to Si's site", "Si goes 2.6 Å, from Si's site to Hf's site"], "saddle, eV": {"r²SCAN": 1.46, "PBEsol": 1.35, "RPBE": 1.32}, "note": "To within 0.15 Å, its saddle is also that of hop 15, and they share its rate in the diffusion."}, {"hop": 15, "from form": 10, "to form": 18, "moves": ["Si goes 2.34 Å along about ⟨10-2⟩, from Si's site to Hf's site", "Si goes 2.03 Å, from Hf's site to Si's site"], "saddle, eV": {"r²SCAN": 1.46, "PBEsol": 1.35, "RPBE": 1.32}, "note": "To within 0.15 Å, its saddle is also that of hop 14, and they share its rate in the diffusion."}, {"hop": 16, "from form": 5, "to form": 5, "moves": ["Si goes 2.97 Å along about ⟨201⟩, from Hf's site to Si's site", "Si goes 2.78 Å, from Si's site to Hf's site"], "saddle, eV": {"r²SCAN": 1.55, "PBEsol": 1.45, "RPBE": 1.43}}, {"hop": 17, "from form": 14, "to form": 9, "moves": ["Hf goes 3.32 Å, from Hf's site to Hf's site", "Si swings aside and back"], "saddle, eV": {"r²SCAN": 2.69, "PBEsol": 2.6, "RPBE": 2.41}}, {"hop": 18, "from form": 2, "to form": 7, "moves": ["Hf goes 3.39 Å, from Hf's site to Hf's site", "Si swings aside and back"], "saddle, eV": {"r²SCAN": 2.81, "PBEsol": 2.73, "RPBE": 2.55}, "r²SCAN Vineyard prefactor from form 1, THz": 9.4}, {"hop": 19, "from form": 17, "to form": 7, "moves": ["Hf goes 3.39 Å, from Hf's site to Hf's site", "Si swings aside and back"], "saddle, eV": {"r²SCAN": 2.8, "PBEsol": 2.74, "RPBE": 2.58}, "r²SCAN Vineyard prefactor from form 1, THz": 8.9}, {"hop": 20, "from form": 20, "to form": 22, "moves": ["Hf goes 3.43 Å, from Hf's site to Hf's site"], "saddle, eV": {"r²SCAN": 2.82, "PBEsol": 2.71, "RPBE": 2.51}, "r²SCAN Vineyard prefactor from form 1, THz": 15.0}, {"hop": 21, "from form": 11, "to form": 9, "moves": ["Hf goes 3.39 Å, from Hf's site to Hf's site", "Si goes 0.95 Å"], "saddle, eV": {"r²SCAN": 2.93, "PBEsol": 2.83, "RPBE": 2.64}, "r²SCAN Vineyard prefactor from form 1, THz": 18.0}, {"hop": 22, "from form": 19, "to form": 1, "moves": ["Hf goes 3.73 Å along about ⟨20-1⟩, from Hf's site to Hf's site", "Si goes 1.63 Å, from Hf's site to off the sites"], "saddle, eV": {"r²SCAN": 3.05, "PBEsol": 3.12, "RPBE": 2.83}, "r²SCAN Vineyard prefactor from form 1, THz": 3.3}, {"hop": 23, "from form": 12, "to form": 1, "moves": ["Hf goes 3.71 Å along about ⟨201⟩, from Hf's site to Hf's site", "Si goes 1.16 Å, from Hf's site to off the sites"], "saddle, eV": {"r²SCAN": 3.11, "PBEsol": 3.19, "RPBE": 2.91}, "note": "To within 0.15 Å, its saddle is also that of hop 24, and they share its rate in the diffusion."}, {"hop": 24, "from form": 4, "to form": 12, "moves": ["Hf goes 3.67 Å along about ⟨20-1⟩, from Hf's site to Hf's site", "Si swings aside and back"], "saddle, eV": {"r²SCAN": 3.11, "PBEsol": 3.19, "RPBE": 2.91}, "note": "To within 0.15 Å, its saddle is also that of hop 23, and they share its rate in the diffusion."}, {"hop": 25, "from form": 13, "to form": 12, "moves": ["Hf goes 3.37 Å, from Hf's site to Hf's site"], "saddle, eV": {"r²SCAN": 3.47, "PBEsol": 3.37, "RPBE": 3.14}}, {"hop": 26, "from form": 5, "to form": 13, "moves": ["Hf goes 3.41 Å, from Hf's site to Hf's site"], "saddle, eV": {"r²SCAN": 3.89, "PBEsol": 3.8, "RPBE": 3.56}, "r²SCAN Vineyard prefactor from form 1, THz": 26.0}], "directions": {"along a": {"the hops in one period of r²SCAN's route, each in some orientation and sense": [26, 25, 23, 1, 23, 25, 26, 16], "limiting hop": {"r²SCAN": 26, "PBEsol": 26, "RPBE": 26}, "migration barrier, eV": {"r²SCAN": 3.89, "PBEsol": 3.8, "RPBE": 3.56, "spread": "0.33 eV, or 9% of their mean size"}, "activation energy, with its formation, eV": {"r²SCAN": 9.36, "PBEsol": 9.07, "RPBE": 8.37, "spread": "1.00 eV, or 11% of their mean size"}, "r²SCAN migration volume": 6.6, "rates": {"r²SCAN unstable mode, i THz": 2.2, "r²SCAN Vineyard prefactor from form 1, in the fixed cell, THz": 26.0, "prefactor with thermal expansion, as used, THz": 170.0, "prefactor in a method with another limiting hop or lowest form, from r²SCAN's vibrations of those, with thermal expansion, as used, THz": {"PBEsol": 13.0, "RPBE": 13.0}, "log10 of the passages over one such saddle each way, per second, over the number of defects in the lowest form": {"100 °C": {"r²SCAN": -38.3, "PBEsol": -38.2, "RPBE": -34.9, "spread": 3.4}, "300 °C": {"r²SCAN": -20.0, "PBEsol": -20.3, "RPBE": -18.1, "spread": 2.2}, "400 °C": {"r²SCAN": -14.9, "PBEsol": -15.3, "RPBE": -13.5, "spread": 1.8}}}, "log10 of the defect's own diffusion coefficient at 300 °C, in cm²/s": {"r²SCAN": -35.4, "PBEsol": -35.6, "RPBE": -33.3}, "limiting saddle, in r²SCAN": {"moving atoms": [{"element": "Hf", "off the straight line": 0.39, "neighbours": {"Si": "1 at 2.54, 1 at 2.59, 1 at 2.63, 1 at 2.96, 1 at 3.04", "Hf": "1 at 2.89, 1 at 3.10"}}], "structure": {"elements, in order": "Si49Hf46", "positions": [[3.6076, 0.9172, 4.6965], [3.2647, 2.7961, 0.7769], [6.5639, 2.8952, 1.871], [7.1713, 0.936, -7.1069], [10.5887, 0.9541, -0.7048], [9.9598, 2.8628, -4.4552], [6.6508, 2.736, 6.9482], [7.1614, 0.9409, -1.8517], [10.6425, 0.965, 4.4863], [10.0051, 2.835, 0.7754], [13.4627, 2.8222, 1.8877], [6.5917, 0.8375, 2.9644], [3.7801, 0.9468, -0.7127], [10.1403, 2.8855, 6.0282], [6.5866, 2.8392, -3.3143], [7.1879, 0.9406, 8.5453], [10.6139, 4.6876, -0.7357], [10.0229, 6.6174, -4.496], [13.4358, 6.592, -3.3429], [7.1798, 4.7307, -1.8732], [10.556, 4.6506, 4.4655], [10.0121, 6.5787, 0.726], [13.4816, 6.5739, 1.8763], [7.2744, 4.6175, 3.3617], [3.7281, 4.7197, -0.7252], [10.0638, 6.6022, 5.9442], [6.5977, 6.6315, -3.3253], [14.0349, 4.6815, -1.9188], [10.5983, 8.4643, 4.5018], [10.1548, 10.4074, 0.7882], [13.3874, 10.2302, 1.7829], [14.037, 8.4797, -7.1197], [10.5483, 4.7613, -5.9523], [16.8918, 6.5985, 0.7239], [6.6146, 6.6136, 1.9031], [14.0522, 4.7268, 3.3283], [17.4823, 8.4926, -0.7164], [16.8495, 10.3239, -4.4464], [13.5216, 10.4403, 7.0688], [14.0384, 8.463, -1.8938], [10.5936, 8.5229, -5.9342], [16.8728, 10.3794, 0.7565], [13.457, 10.3766, -8.5594], [14.0302, 8.4884, 3.3464], [10.5908, 8.4673, -0.7205], [9.9236, 10.4617, -4.5223], [13.4506, 10.3544, -3.3378], [7.1636, 8.5147, -1.8872], [4.1044, 0.9784, 2.4324], [9.1063, 2.8276, -7.1594], [5.4536, 2.8503, 4.4956], [1.2144, 0.9424, 0.6543], [11.4768, 0.9369, -3.2387], [9.0994, 2.8272, -1.9366], [12.5489, 2.8044, -0.6769], [8.0454, 0.9399, -4.5366], [11.5253, 0.9573, 1.9656], [5.7322, 2.8533, -5.8672], [8.0575, 0.9392, 0.6702], [4.6734, 0.9344, -3.2469], [9.1171, 2.8144, 8.4962], [5.6785, 2.8684, -0.6711], [8.2123, 1.9766, 4.5516], [11.5347, 4.688, -3.2902], [9.1046, 6.6023, -1.954], [12.5371, 6.5765, -0.6595], [8.0636, 4.7413, -4.5619], [11.5459, 4.7024, 1.9507], [9.1093, 6.598, 3.2795], [12.5483, 6.6044, 4.5788], [8.0957, 4.7341, 0.6594], [11.5534, 4.7594, 7.2047], [15.9765, 6.5984, -1.9644], [5.6814, 6.6085, -0.6385], [8.1281, 4.7556, 5.9154], [11.514, 8.3844, 1.9587], [9.1223, 10.3703, 3.2902], [12.4705, 10.3509, 4.5762], [8.1131, 8.5102, 0.6595], [4.6612, 4.7772, 1.964], [9.1067, 6.6298, -7.1845], [12.5394, 6.5802, -5.8954], [14.9761, 4.6822, 0.6442], [11.5335, 8.4965, 7.1968], [15.959, 10.3697, -1.9244], [19.4011, 10.3951, -0.6379], [14.9495, 8.4538, -4.574], [11.5118, 8.4989, -8.4847], [15.9268, 10.4083, 3.2698], [12.5491, 10.3609, -5.8705], [14.9758, 8.4449, 0.6425], [11.5119, 8.4909, -3.2735], [9.1148, 10.3758, -1.9335], [12.532, 10.3229, -0.714], [14.9521, 8.498, 5.8836]]}}}, "along b": {"the hops in one period of r²SCAN's route, each in some orientation and sense": [18, 14, 18, 18, 14, 18], "limiting hop": {"r²SCAN": 18, "PBEsol": 18, "RPBE": 18}, "migration barrier, eV": {"r²SCAN": 2.81, "PBEsol": 2.73, "RPBE": 2.55, "spread": "0.26 eV, or 10% of their mean size"}, "form 1 isn't on this route, whose barrier from its own lowest form is, in eV": {"r²SCAN": 2.73, "PBEsol": 2.72, "RPBE": 2.54}, "activation energy, with its formation, eV": {"r²SCAN": 8.29, "PBEsol": 7.99, "RPBE": 7.36, "spread": "0.93 eV, or 12% of their mean size"}, "r²SCAN migration volume": 4.2, "rates": {"r²SCAN unstable mode, i THz": 1.3, "r²SCAN Vineyard prefactor from form 1, in the fixed cell, THz": 9.4, "prefactor with thermal expansion, as used, THz": 32.0, "prefactor in a method with another limiting hop or lowest form, from r²SCAN's vibrations of those, with thermal expansion, as used, THz": {"PBEsol": 2.5, "RPBE": 2.5}, "log10 of the passages over one such saddle each way, per second, over the number of defects in the lowest form": {"100 °C": {"r²SCAN": -24.4, "PBEsol": -24.4, "RPBE": -22.0, "spread": 2.4}, "300 °C": {"r²SCAN": -11.2, "PBEsol": -11.6, "RPBE": -10.0, "spread": 1.6}, "400 °C": {"r²SCAN": -7.5, "PBEsol": -8.0, "RPBE": -6.7, "spread": 1.3}}}, "log10 of the defect's own diffusion coefficient at 300 °C, in cm²/s": {"r²SCAN": -27.3, "PBEsol": -27.5, "RPBE": -25.9}, "limiting saddle, in r²SCAN": {"moving atoms": [{"element": "Hf", "off the straight line": 0.66, "neighbours": {"Si": "1 at 2.56, 1 at 2.71, 1 at 2.75, 1 at 2.80, 1 at 2.95", "Hf": "1 at 2.89, 1 at 3.20"}}, {"element": "Si", "off the straight line": 0.79, "neighbours": {"Si": "1 at 2.26, 1 at 2.56, 1 at 2.58", "Hf": "2 at 2.71, 1 at 2.75, 1 at 2.78"}}], "structure": {"elements, in order": "Si49Hf46", "positions": [[3.6695, 0.9792, 4.5089], [4.0884, 2.1009, 1.4834], [6.5229, 2.7943, 1.8488], [7.1703, 0.9539, -7.1609], [10.5938, 0.9588, -0.7285], [9.965, 2.8554, -4.5001], [6.572, 2.856, 7.0609], [7.1591, 0.9502, -1.8788], [10.6018, 0.9758, 4.4776], [10.009, 2.8585, 0.7124], [13.521, 2.8219, 1.7857], [7.1704, 0.9985, 3.3223], [3.8559, 0.8609, -0.769], [9.9912, 2.8473, 5.9727], [6.5578, 2.8417, -3.3497], [7.1725, 1.0036, 8.5065], [10.5665, 4.7391, -0.7431], [9.985, 6.6177, -4.5048], [13.4249, 6.5954, -3.3344], [7.1371, 4.7285, -1.8969], [10.5942, 4.7192, 4.4918], [9.9903, 6.5934, 0.7214], [13.3814, 6.6663, 1.9052], [7.14, 4.703, 3.3102], [3.4994, 4.542, -0.717], [9.9901, 6.6076, 5.9547], [6.5534, 6.6199, -3.3422], [14.1515, 4.6566, -1.9067], [10.5738, 8.4859, 4.5087], [9.8753, 10.4003, 0.6468], [13.5098, 10.3947, 1.8535], [13.9817, 8.4872, -7.1385], [10.557, 4.7391, -5.9631], [16.8872, 6.5933, 0.6839], [6.5418, 6.5944, 1.8776], [13.9942, 4.7488, 3.3223], [17.4603, 8.4977, -0.7288], [16.8537, 10.3843, -4.5018], [13.4324, 10.4025, 7.1115], [14.0194, 8.4863, -1.9097], [10.5845, 8.5078, -5.9556], [16.8779, 10.3809, 0.7209], [13.4844, 10.423, -8.611], [14.0168, 8.5152, 3.3459], [10.5711, 8.4814, -0.7195], [9.9958, 10.401, -4.4966], [13.4322, 10.382, -3.3385], [7.1459, 8.4998, -1.8721], [4.4968, 0.0354, 2.3059], [9.0574, 2.8793, -7.2005], [5.6086, 2.8452, 4.5447], [11.4853, 0.974, -3.2762], [9.0824, 2.8422, -1.9609], [12.4811, 2.8835, -0.6887], [8.0427, 0.9532, -4.5804], [11.4981, 0.9652, 1.9357], [9.1368, 2.8551, 3.248], [5.6711, 2.8346, -5.921], [8.1192, 0.9718, 0.6445], [4.653, 0.9638, -3.2975], [8.6786, 2.2234, 10.4036], [5.6522, 2.8583, -0.6804], [8.0507, 0.9654, 5.8447], [11.4837, 4.7313, -3.2779], [9.0681, 6.6142, -1.9686], [12.5146, 6.6026, -0.6805], [8.0379, 4.7416, -4.581], [11.5118, 4.7219, 1.9405], [9.0711, 6.6108, 3.2658], [12.5091, 6.62, 4.5802], [8.0466, 4.712, 0.6487], [11.4926, 4.7282, 7.1878], [15.9534, 6.6383, -1.9764], [5.6161, 6.5846, -0.6698], [8.0504, 4.727, 5.8509], [11.4828, 8.4906, 1.9371], [9.0541, 10.3314, 3.2795], [12.5175, 10.4022, 4.5613], [8.0573, 8.4675, 0.6537], [4.6082, 4.7292, 1.9325], [9.0781, 6.6254, -7.2003], [12.5119, 6.5962, -5.8906], [14.8404, 4.9256, 0.6782], [11.5009, 8.5037, 7.1832], [15.9623, 10.3813, -1.9619], [19.3838, 10.3923, -0.6655], [14.9148, 8.4875, -4.592], [11.4917, 8.4948, -8.4962], [15.9617, 10.4034, 3.2686], [12.5226, 10.3974, -5.8829], [14.9463, 8.4852, 0.6454], [11.487, 8.5045, -3.2762], [9.0815, 10.4105, -1.9767], [12.5558, 10.3188, -0.6394], [14.9266, 8.5166, 5.886]]}}}, "along c": {"the hops in one period of r²SCAN's route, each in some orientation and sense": [22, 1, 22, 10, 8, 17, 7, 4, 19, 14, 19, 4, 7, 17, 8, 10], "limiting hop": {"r²SCAN": 22, "PBEsol": 22, "RPBE": 22}, "migration barrier, eV": {"r²SCAN": 3.05, "PBEsol": 3.12, "RPBE": 2.83, "spread": "0.29 eV, or 10% of their mean size"}, "activation energy, with its formation, eV": {"r²SCAN": 8.52, "PBEsol": 8.38, "RPBE": 7.64, "spread": "0.89 eV, or 11% of their mean size"}, "r²SCAN migration volume": 9.0, "rates": {"r²SCAN unstable mode, i THz": 1.1, "r²SCAN Vineyard prefactor from form 1, in the fixed cell, THz": 3.3, "prefactor with thermal expansion, as used, THz": 44.0, "prefactor in a method with another limiting hop or lowest form, from r²SCAN's vibrations of those, with thermal expansion, as used, THz": {"PBEsol": 3.4, "RPBE": 3.4}, "log10 of the passages over one such saddle each way, per second, over the number of defects in the lowest form": {"100 °C": {"r²SCAN": -27.5, "PBEsol": -29.5, "RPBE": -25.6, "spread": 3.9}, "300 °C": {"r²SCAN": -13.1, "PBEsol": -14.9, "RPBE": -12.3, "spread": 2.6}, "400 °C": {"r²SCAN": -9.2, "PBEsol": -10.8, "RPBE": -8.6, "spread": 2.2}}}, "log10 of the defect's own diffusion coefficient at 300 °C, in cm²/s": {"r²SCAN": -28.8, "PBEsol": -30.4, "RPBE": -27.7}, "limiting saddle, in r²SCAN": {"moving atoms": [{"element": "Hf", "off the straight line": 1.0, "neighbours": {"Si": "1 at 2.43, 1 at 2.56, 1 at 2.62, 1 at 2.76, 1 at 2.77, 1 at 2.83, 1 at 3.01", "Hf": "1 at 2.92"}}, {"element": "Si", "off the straight line": 0.2, "neighbours": {"Si": "1 at 2.41, 1 at 2.52, 1 at 2.53, 1 at 2.72, 1 at 2.83, 1 at 2.84", "Hf": "1 at 2.56, 1 at 2.66, 1 at 2.75, 1 at 2.91"}}], "structure": {"elements, in order": "Si49Hf46", "positions": [[3.678, 0.8516, 4.4696], [3.1529, 2.8124, 0.7271], [6.6173, 2.7961, 1.832], [7.1856, 0.9203, -7.1157], [10.6251, 0.9426, -0.7504], [10.1501, 2.7106, -4.4496], [6.7749, 3.0636, 7.4114], [7.1787, 0.9292, -1.8925], [10.5703, 0.9243, 4.5105], [10.0094, 2.801, 0.7515], [13.4654, 2.8178, 1.9166], [7.1278, 0.9219, 3.4717], [3.7429, 0.919, -0.7434], [9.9279, 2.7558, 5.9525], [6.5893, 2.8161, -3.3366], [7.1666, 0.9555, 8.4853], [10.6191, 4.6974, -0.7234], [10.0239, 6.6108, -4.4693], [13.4529, 6.6108, -3.3194], [7.1805, 4.6944, -1.8773], [10.6014, 4.6698, 4.537], [10.011, 6.587, 0.7388], [13.457, 6.5878, 1.9042], [7.1028, 4.6373, 3.4138], [3.7634, 4.7248, -0.7042], [10.0272, 6.5767, 5.9625], [6.5988, 6.5693, -3.3342], [14.0894, 4.8308, -1.7413], [10.5345, 8.4279, 4.5187], [10.0058, 10.3543, 0.7237], [13.4591, 10.3566, 1.9088], [14.0356, 8.4642, -7.1205], [10.6172, 4.7293, -5.8756], [16.9043, 6.6131, 0.7355], [6.5953, 6.5743, 1.9114], [14.0376, 4.7022, 3.3731], [17.5006, 8.499, -0.724], [16.9269, 10.3627, -4.4564], [13.4489, 10.3966, 7.037], [14.0435, 8.4833, -1.8776], [10.5981, 8.4974, -5.9169], [16.9012, 10.3794, 0.7374], [13.452, 10.366, -8.578], [14.0699, 8.4388, 3.3485], [10.5894, 8.4859, -0.7258], [9.9166, 10.4234, -4.5161], [13.4537, 10.3558, -3.3368], [7.1601, 8.484, -1.9149], [5.0818, 2.8599, 3.8277], [9.0936, 2.8214, -7.189], [1.211, 0.9385, 0.6361], [11.5235, 0.9133, -8.5209], [9.0981, 2.8112, -1.9459], [12.5694, 2.8325, -0.5907], [8.0607, 0.9231, -4.5753], [11.5114, 0.9336, 1.9787], [9.091, 2.8065, 3.2849], [5.686, 2.7993, -5.8701], [8.0795, 0.9185, 0.6724], [4.6681, 0.9297, -3.2644], [9.1649, 2.8568, 8.5536], [5.6726, 2.8131, -0.6674], [5.8237, 1.4669, 5.8411], [11.5427, 4.7223, -3.2402], [9.103, 6.5853, -1.9403], [12.5185, 6.627, -0.6237], [8.123, 4.6721, -4.5583], [11.5103, 4.6914, 1.9749], [9.0909, 6.5548, 3.2748], [12.5306, 6.5787, 4.5816], [8.0911, 4.7008, 0.6659], [11.5254, 4.6988, 7.1857], [16.0106, 6.6241, -1.9462], [5.6932, 6.5979, -0.6483], [8.1046, 4.7355, 5.9095], [11.5159, 8.462, 1.9708], [9.0919, 10.3192, 3.2584], [12.4671, 10.1903, 4.5077], [8.066, 8.4738, 0.6433], [4.6627, 4.7108, 1.9656], [9.13, 6.5779, -7.1638], [12.5383, 6.6301, -5.8585], [14.9894, 4.7172, 0.7272], [11.5266, 8.4462, 7.1892], [15.9683, 10.3672, -1.9443], [19.424, 10.3796, -0.6675], [14.938, 8.4589, -4.5724], [11.5233, 8.4836, -8.482], [15.9794, 10.3459, 3.2584], [12.5524, 10.3619, -5.8809], [14.9681, 8.4906, 0.6652], [11.5177, 8.4905, -3.2606], [9.0993, 10.3534, -1.9579], [12.5452, 10.3582, -0.6509], [14.9522, 8.4486, 5.8936]]}}}}, "for reference, copper's vacancy, calculated alike": {"migration barrier, eV": {"r²SCAN": 0.81, "PBEsol": 0.82, "RPBE": 0.69}, "activation energy, with its formation, eV": {"r²SCAN": 1.96, "PBEsol": 2.07, "RPBE": 1.68}}, "doubts": ["Some of these results are doubtful; see the notes after them."], "notes_on_the_results": {"doubts": ["The potential's search left paths untried or unsettled that might be lower."]}, "run_times": ["r²SCAN relaxation of the crystal, and its stresses in each functional, in our DFT code (8 atoms): 178 s on 16 vCPUs (Intel Xeon).", "r²SCAN relaxation in our DFT code (96 atoms): 19 s on 16 vCPUs (AMD EPYC).", "r²SCAN single point, with a search for lower electronic states, in our DFT code (96 atoms): 290 s on 16 vCPUs (AMD EPYC).", "PBEsol single point, with a search for lower electronic states, in our DFT code (96 atoms): 175 s on 16 vCPUs (AMD EPYC).", "RPBE single point, with a search for lower electronic states, in our DFT code (96 atoms): 189 s on 16 vCPUs (AMD EPYC).", "r²SCAN vibrations in our DFT code, 6 runs (95 to 96 atoms): 20 to 723 s each on one H200.", "search for forms and paths on a learned potential (95 atoms): 5,872 s on 16 vCPUs (AMD EPYC).", "r²SCAN single points on proposed structures in our DFT code, 8 runs (95 atoms): 16 to 27 s each on one H200.", "r²SCAN relaxation in our DFT code, 30 runs (95 atoms): 8 to 20 s each on one H200.", "r²SCAN relaxation in our DFT code (95 atoms): 8 s on one H100.", "r²SCAN climbing-image elastic band in our DFT code, 37 runs (95 atoms): 19 to 49 s each on one H200.", "r²SCAN climbing-image elastic band in our DFT code (95 atoms): 43 s on one H100.", "r²SCAN single point, with a search for lower electronic states, in our DFT code, 48 runs (95 atoms): 19 to 42 s each on one H200.", "PBEsol single point, with a search for lower electronic states, in our DFT code, 48 runs (95 atoms): 13 to 23 s each on one H200.", "RPBE single point, with a search for lower electronic states, in our DFT code, 48 runs (95 atoms): 13 to 24 s each on one H200."]}